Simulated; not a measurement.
{"formula": "Nb2S3", "space_group": "C2/m", "property": "plasma frequency and Fermi velocity", "method": {"name": "r²SCAN", "program": "The DFT code and BoltzTraP2 26.3.1", "known_error": "In our tests on 28 metals, its plasma frequencies missed the measured ones by 13% in the median and were mostly too high, most of all in the magnets Fe and FeSn, at 1.7 and 2.6 times the measured."}, "notes": ["BoltzTraP2 interpolated the bands from 2431 irreducible k-points. The sums over the Fermi surface are at 300 K, without spin–orbit coupling. The plasma frequency is Drude's, unscreened. All electrons are taken to have one mean free path λ, which isn't calculated. Correlations that make electrons heavier are left out.", "These are the figures of the magnetic order that is given, and can change much with that order."], "caution": "The crystal's structure or ground state is in some doubt; see the notes after the results.", "values": {"plasma_frequency_eV": 1.85, "rms_fermi_velocity_1e5_m_per_s": 2.67, "resistivity_times_mean_free_path_1e-16_ohm_m2": 43.8, "lowest_plasma_frequency_eV": 1.17, "highest_plasma_frequency_eV": 2.2, "resistivity_times_mean_free_path_along_best_axis_1e-16_ohm_m2": 32.3, "resistivity_times_mean_free_path_along_worst_axis_1e-16_ohm_m2": 82.0, "spin_polarisation_of_current_percent": 4}, "structure": {"cell": {"a": 13.47, "b": 3.343, "c": 9.688, "beta": 124.16}, "sites": [["Nb", "4i", 0.1552, 0, 0.3685], ["Nb", "4i", 0.2556, 0, 0.1327], ["S", "4i", 0.0951, 0, 0.8302], ["S", "4i", 0.3661, 0, 0.4616], ["S", "4i", 0.3759, 0, 0.8458]], "relaxed_in": "r²SCAN", "starting_structure": "a guess, made by putting other elements into another crystal's structure, and relaxing or resizing it with learned potentials"}, "ground_state": {"method": "r²SCAN", "program": "dft", "energy_above_hull_meV_per_atom": 76, "magnetic_order": "ferromagnetic", "kind_of_order_is_decided_in_this_method": false}, "notes_on_the_results": {"notes": ["The plasma frequency is 2.20 eV along b, 2.02 along c and 1.17 normal to the bc plane, with a root mean square of 1.85.", "The resistivity times λ is 32.3 × 10⁻¹⁶ Ω m² along b, 39.3 at 4° from c and 82.0 at 4° from the normal to the bc plane, with a harmonic mean of 43.8.", "The mean plasma frequency is 1.33 eV for the majority spin and 1.28 eV for the minority spin, which add in squares. In these sums the two spins have 0.16 and 0.17 states per eV and atom, with root-mean-square velocities of 2.73 and 2.61 × 10⁵ m/s. With one relaxation time, the current's spin polarisation is 4%, in favour of the majority spin.", "The remaining notes are on the crystal's structure and ground state.", "The crystal lies 76 meV per atom above another structure of this formula, one from our own calculations in space group P6_322.", "The magnetic order is undecided, since the lowest states are too close to rank with confidence. DFT often gives a metal weak moments that the real one lacks, so this one's may not be real."]}, "run_times": {"this_property": ["r²SCAN single point with band energies, 9 runs (10 atoms, 540 k-points, spin-polarised): from 18 s (bands at 119 k-points) to 41 s (bands at 796 k-points) on 16 vCPUs (AMD EPYC), summing to 4.3 min.", "BoltzTraP2, band interpolation and Boltzmann transport, 4 runs (10 atoms, 10 bands): from 4 s (119 irreducible k-points) to 28 s (2,431 irreducible k-points) on 4 vCPUs, summing to 43 s.", "Together these used 72 vCPU-minutes."]}}